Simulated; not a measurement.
{"material": "Fm-3m ErAs(100) on C2/m As₂Te₃(100)", "family": "metals on semiconductors and insulators", "design": {"substrate": "As2Te3", "film": "ErAs", "fit": 1}, "method": "One abrupt interface between two stoichiometric slabs in vacuum, at 0 K, with the film strained to the substrate. Indices are on the axes of each space group's standard setting. Each crystal was relaxed beforehand in r²SCAN+rVV10 in VASP. The learned potential PET-MAD ranked its faces and endings, and with D3 chose the arrangement, and but for magnetic metals and some other magnets set the film's thinning and inner displacements and each slab's far face, which DFT holds as they are. r²SCAN+rVV10 in our DFT code (PAW, 480 eV, dipole correction) relaxed up to 6 Å on each side of the interface, and the same atoms of each slab alone, for up to three pairs of endings. The values are those of the pair with the highest work of separation less the cost of its two cuts, which is the potential's less what the bare slabs gain in DFT. Band edges are those of the unstrained bulk crystals in HSE06, plus any spin–orbit shift from r²SCAN in VASP, lined up by the atoms' potentials in each slab's middle, and followed to the interface along any field there.", "check_against_measurements": {"summary": "The barriers were compared with published measurements on 249 pairs, whatever face was measured and with a pair's two barriers related by its measured gap, and were 0.45 eV off for electrons and 0.53 for holes (root mean square), with the largest misses on wide gaps. Their differences between two substrates under one metal beat predicting none, though for electrons only narrowly without the gaps of over 5 eV, but those between two metals on one substrate didn't: they were 0.44 eV off against 0.38, though 70% of those measured at 0.2 eV or more had the right sign. The works were compared with those of 62 pairs, mostly from liquid drops on ceramics or glass and then raised by 28% (the median by which the solid metals' calculated surface energies exceed their liquids' measured surface tensions), and were 0.76 J/m² too high on average, most of all on nitrides, SiC and diamond, and their differences were worse than predicting none (1.04 against 0.54 J/m²). The dipole is unchecked. Where two metals' barriers were calculated to differ by 0.65 eV or more, the measured difference was typically a third of that, so a ranking of metals is the calculation's, and may not hold in real contacts. The 25 electron barriers that were calculated at 0.6 eV or less, with 1.5 eV or more for holes, were 0.5 eV too low on average. About a fifth of the library was added after this comparison: most of its magnets, ordered alloys and semimetals, every crystal of over 24 atoms, and those with Pr, Nd or a noble gas. Eleven electron barriers with those metals, seven of them Cr's, were then 0.77 eV off, or 0.43 without Cr on BN, which was 2.2 eV too low. Three more were stopped unfinished.", "properties": {"electron barrier": {"bar": "missed, with an error in a change of substrate of 0.63 eV, against a bar of 0.40 and 1.31 for predicting no change", "least_change_taken_as_resolved": "0.65 eV"}, "hole barrier": {"bar": "missed, with an error in a change of substrate of 0.80 eV, against a bar of 0.40 and 1.71 for predicting no change", "least_change_taken_as_resolved": "0.8 eV"}}, "failed": {"a barrier's change between two metals on one substrate": "an error of 0.44 eV, against a bar of 0.40 and 0.38 for predicting no change", "work of separation": "an error in a change of 1.04 J/m², against a bar of 0.45 and 0.54 for predicting no change"}}, "known_limit": "Against measurements of liquid metals on crystals with a gap, this method's works of separation did worse than predicting no change. They are those of ideal, clean faces, and can be many times the measured ones, above all on diamond, SiC and nitrides. Where our DFT code holds a lanthanide's 4f shell in the core, it uses pslibrary's PAW files with an added f projector. That projector was set by agreement with VASP, so a repeat in VASP isn't wholly independent. Our DFT code often warns that a k-mesh, which is shifted off Γ, lacks the crystal's symmetry. For 107 bulk crystals with that warning, the HSE06 gaps were within 0.1 eV of VASP's. Its effect on the slabs is untested.", "warnings": ["Spin–orbit coupling may close or invert As₂Te₃'s gap, which these edges don't allow for, so they may be out by a few tenths of an eV.", "The 4f electrons of Er are held in the core, as for a trivalent atom, by pslibrary's PAW files with an added f projector that was set by agreement with VASP.", "Nothing tests how far the two crystals would react in time, or whether this interface could be grown. Other faces, endings or oxygen contents can give very different values."], "caution": "Some of these results are doubtful; see the notes after them.", "substrate": {"formula": "As2Te3", "space_group": "C2/m", "lattice_lengths_A": [14.653, 4.022, 10.022], "face": "(100)", "cells_in_the_ending": 1, "outer_planes_before_relaxing": "Te, AsTe at 1.3 Å, AsTe at 2.6 Å", "on_the_relaxed_bare_face": "each element's outermost atom lies at a depth of 0.0 Å for Te and 1.2 Å for As", "hse06_gap_eV": 0.67, "r2scan_rvv10_gap_without_spin_orbit_coupling_eV": 0.57, "spin_orbit_coupling_included": true, "bare_ionisation_energy_eV": 4.88, "bare_electron_affinity_eV": 4.22}, "film": {"formula": "ErAs", "space_group": "Fm-3m", "lattice_lengths_A": [5.739, 5.739, 5.739], "face": "(100)", "cells_in_the_ending": 1, "outer_planes_before_relaxing": "ErAs, ErAs at 2.9 Å", "on_the_relaxed_bare_face": "each element's outermost atom lies at a depth of 0.0 Å for As and 0.2 Å for Er", "note": "The lattice lengths are the unstrained crystal's, and the bare levels the strained film's.", "bare_work_function_eV": 4.08}, "fit": "5 cells of ErAs(100) on 2 of As₂Te₃(100), with [011] along [010], in 80.6 Å² and 130 atoms; the film is strained by −0.9% and −1.2% in the plane and +0.5% along its normal", "values": {"electron_barrier_eV": 0.03, "hole_barrier_eV": 0.63, "work_of_separation_J_per_m2": 0.42, "shortest_distance_across_A": 3.05, "interface_dipole_eV": -0.17}, "standard_errors": {"electron_barrier_eV": 0.2, "hole_barrier_eV": 0.2, "interface_dipole_eV": 0.2}, "definitions": {"electron_barrier_eV": "The substrate's conduction edge less the Fermi level.", "hole_barrier_eV": "The Fermi level less the substrate's valence edge.", "work_of_separation_J_per_m2": "The energy to part the interface into two relaxed slabs, with the film still strained.", "shortest_distance_across_A": "The shortest distance between an atom of the substrate and one of the film.", "interface_dipole_eV": "How far joining raises the film's levels against the substrate's, from where a common vacuum level puts them.", "standard_errors": "Rough allowances for tied endings, a field in a slab, charge in r²SCAN's bands or a semimetal's gap on the k-mesh. They aren't statistical, and leave out the method's own error."}, "search": ["the learned potential PET-MAD, with D3's dispersion, relaxed 32 placings, and has a work of separation of 0.46 J/m² for this one", "As₂Te₃ ends, before relaxing and in one cell of its face, in Te, AsTe at 1.3 Å, AsTe at 2.6 Å", "ErAs ends, before relaxing and in one cell of its face, in ErAs, ErAs at 2.9 Å", "the potential has no spin, and was given Y in place of Er"], "other_endings": [], "bonding": "shortest distance across 3.05 Å (Er–Te, the film's atom first); contacts within 1.17 times their covalent radii and 0.7 Å of both atoms' shortest: Er–Te 3.7 per nm² at 3.05–3.56 Å", "structure": {"cell_A": [[4.022, 0.0, 0.0], [0.0, 20.045, 0.0], [0.0, 0.0, 56.0]], "symbols": "Te As Te As Te Te As Te As Te Te As Te As Te Te As Te As Te Te As Te As Te Te As Te As Te Te As Te As Te Te As Te As Te Te As Te As Te Te As Te As Te Te As Te As Te Te As Te As Te Te As Te As Te Te As Te As Te Te As Te As Te Te As Te As Te Er As Er As Er As Er As Er As Er As Er As Er As Er As Er As Er As Er As Er As Er As Er As Er As Er As Er As Er As Er As Er As Er As Er As Er As Er As", "substrate_atoms": 80, "positions_from_the_learned_potential_A": [[2.01, 5.13, 6.62], [4.02, 6.5, 7.82], [4.01, 1.83, 8.04], [2.0, 3.48, 9.16], [2.0, 8.78, 9.47], [4.02, 5.36, 10.19], [4.01, 0.61, 10.5], [2.0, 2.27, 11.62], [2.01, 7.55, 11.79], [0.0, 8.96, 13.0], [4.02, 4.61, 13.99], [2.01, 6.02, 15.2], [2.01, 1.3, 15.37], [4.02, 2.95, 16.48], [4.02, 8.18, 16.75], [2.01, 4.8, 17.54], [2.01, 0.01, 17.81], [4.02, 1.66, 18.92], [4.02, 6.96, 19.1], [2.01, 8.37, 20.3], [2.01, 4.02, 21.29], [0.0, 5.43, 22.5], [4.02, 0.71, 22.68], [2.01, 2.36, 23.79], [2.01, 7.59, 24.06], [4.02, 4.21, 24.84], [0.0, 9.44, 25.11], [2.01, 1.07, 26.22], [2.01, 6.37, 26.4], [0.0, 7.78, 27.61], [4.02, 3.43, 28.6], [2.01, 4.82, 29.8], [2.01, 0.09, 30.08], [4.02, 1.79, 31.2], [0.0, 7.0, 31.34], [2.02, 3.64, 32.17], [2.01, 8.93, 32.33], [0.01, 0.56, 33.63], [0.0, 5.78, 33.7], [2.01, 7.26, 34.74], [2.01, 15.15, 6.62], [4.02, 16.53, 7.82], [4.01, 11.85, 8.04], [2.0, 13.51, 9.16], [2.0, 18.8, 9.47], [4.02, 15.39, 10.19], [4.01, 10.63, 10.5], [2.0, 12.29, 11.62], [2.01, 17.58, 11.79], [0.0, 18.98, 13.0], [4.02, 14.64, 13.99], [2.01, 16.04, 15.2], [2.01, 11.32, 15.37], [4.02, 12.97, 16.48], [4.02, 18.2, 16.75], [2.01, 14.82, 17.54], [2.01, 10.03, 17.81], [4.02, 11.68, 18.92], [4.02, 16.98, 19.1], [2.01, 18.39, 20.3], [2.01, 14.05, 21.29], [0.0, 15.45, 22.5], [4.02, 10.73, 22.68], [2.01, 12.38, 23.79], [2.01, 17.61, 24.06], [4.02, 14.23, 24.84], [0.0, 19.46, 25.11], [2.01, 11.09, 26.22], [2.01, 16.39, 26.4], [0.0, 17.8, 27.61], [4.02, 13.45, 28.6], [2.01, 14.85, 29.78], [2.01, 10.18, 29.92], [4.02, 11.81, 31.11], [0.0, 17.07, 31.35], [2.02, 13.62, 32.12], [2.01, 18.93, 32.44], [0.01, 10.55, 33.56], [4.02, 15.68, 33.59], [2.01, 16.85, 34.99], [2.02, 7.09, 49.22], [0.01, 5.09, 49.38], [0.01, 5.09, 46.41], [2.01, 7.09, 46.38], [2.02, 7.09, 43.49], [0.01, 5.09, 43.49], [0.0, 5.08, 40.56], [2.01, 7.09, 40.61], [2.01, 7.07, 37.76], [0.0, 5.06, 37.63], [2.02, 3.09, 49.22], [0.01, 1.08, 49.38], [0.01, 1.08, 46.41], [2.01, 3.08, 46.38], [2.02, 3.08, 43.49], [0.01, 1.08, 43.49], [0.0, 1.07, 40.54], [2.01, 3.08, 40.58], [2.01, 3.08, 37.7], [0.0, 1.07, 37.58], [2.02, 19.12, 49.22], [0.01, 17.12, 49.38], [0.01, 17.12, 46.41], [2.01, 19.12, 46.38], [2.02, 19.12, 43.49], [0.01, 17.11, 43.49], [0.0, 17.11, 40.6], [2.01, 19.13, 40.58], [2.01, 19.12, 37.66], [0.0, 17.14, 37.79], [2.02, 15.11, 49.22], [0.01, 13.11, 49.38], [0.01, 13.11, 46.41], [2.01, 15.11, 46.38], [2.02, 15.11, 43.49], [0.01, 13.1, 43.49], [0.0, 13.11, 40.53], [2.01, 15.1, 40.58], [2.01, 15.12, 37.66], [0.0, 13.12, 37.55], [2.02, 11.1, 49.22], [0.01, 9.1, 49.38], [0.01, 9.1, 46.41], [2.01, 11.1, 46.38], [2.02, 11.1, 43.49], [0.01, 9.09, 43.49], [0.0, 9.1, 40.55], [2.01, 11.11, 40.55], [2.01, 11.1, 37.67], [0.0, 9.1, 37.63]], "relaxed_positions_A": [[2.01, 5.13, 6.62], [4.02, 6.5, 7.82], [4.01, 1.83, 8.04], [2.0, 3.48, 9.16], [2.0, 8.78, 9.47], [4.02, 5.36, 10.19], [4.01, 0.61, 10.5], [2.0, 2.27, 11.62], [2.01, 7.55, 11.79], [0.0, 8.96, 13.0], [4.02, 4.61, 13.99], [2.01, 6.02, 15.2], [2.01, 1.3, 15.37], [4.02, 2.95, 16.48], [4.02, 8.18, 16.75], [2.01, 4.8, 17.54], [2.01, 0.01, 17.81], [4.02, 1.66, 18.92], [4.02, 6.96, 19.1], [2.01, 8.37, 20.3], [2.01, 4.02, 21.29], [0.0, 5.43, 22.5], [4.02, 0.71, 22.68], [2.01, 2.36, 23.79], [2.01, 7.59, 24.06], [4.02, 4.21, 24.84], [0.0, 9.44, 25.11], [2.01, 1.07, 26.22], [2.01, 6.37, 26.4], [0.0, 7.78, 27.61], [4.02, 3.43, 28.6], [2.01, 4.83, 29.82], [2.01, 0.08, 30.07], [4.02, 1.8, 31.16], [0.0, 6.99, 31.34], [2.01, 3.6, 32.16], [2.01, 8.94, 32.25], [0.0, 0.53, 33.57], [0.0, 5.9, 33.73], [2.01, 7.41, 34.78], [2.01, 15.15, 6.62], [4.02, 16.53, 7.82], [4.01, 11.85, 8.04], [2.0, 13.51, 9.16], [2.0, 18.8, 9.47], [4.02, 15.39, 10.19], [4.01, 10.63, 10.5], [2.0, 12.29, 11.62], [2.01, 17.58, 11.79], [0.0, 18.98, 13.0], [4.02, 14.64, 13.99], [2.01, 16.04, 15.2], [2.01, 11.32, 15.37], [4.02, 12.97, 16.48], [4.02, 18.2, 16.75], [2.01, 14.82, 17.54], [2.01, 10.03, 17.81], [4.02, 11.68, 18.92], [4.02, 16.98, 19.1], [2.01, 18.39, 20.3], [2.01, 14.05, 21.29], [0.0, 15.45, 22.5], [4.02, 10.73, 22.68], [2.01, 12.38, 23.79], [2.01, 17.61, 24.06], [4.02, 14.23, 24.84], [0.0, 19.46, 25.11], [2.01, 11.09, 26.22], [2.01, 16.39, 26.4], [0.0, 17.8, 27.61], [4.02, 13.45, 28.6], [2.01, 14.86, 29.81], [2.01, 10.18, 29.85], [4.02, 11.82, 31.04], [0.0, 17.02, 31.37], [2.01, 13.56, 32.11], [2.01, 18.9, 32.42], [0.0, 10.52, 33.49], [4.02, 15.69, 33.62], [2.01, 16.86, 35.05], [2.01, 7.11, 49.17], [0.0, 5.11, 49.32], [0.0, 5.1, 46.36], [2.01, 7.11, 46.33], [2.01, 7.11, 43.43], [0.0, 5.1, 43.43], [0.0, 5.1, 40.55], [2.01, 7.1, 40.6], [2.01, 7.08, 37.81], [0.0, 5.07, 37.63], [2.01, 3.1, 49.17], [0.0, 1.1, 49.32], [0.0, 1.1, 46.36], [2.01, 3.1, 46.33], [2.01, 3.1, 43.43], [0.0, 1.09, 43.43], [0.0, 1.09, 40.55], [2.01, 3.09, 40.58], [2.01, 3.09, 37.78], [0.0, 1.1, 37.61], [2.01, 19.14, 49.17], [0.0, 17.13, 49.32], [0.0, 17.13, 46.36], [2.01, 19.13, 46.33], [2.01, 19.13, 43.43], [0.0, 17.13, 43.43], [0.0, 17.12, 40.57], [2.01, 19.14, 40.57], [2.01, 19.16, 37.77], [0.0, 17.16, 37.74], [2.01, 15.13, 49.17], [0.0, 13.12, 49.32], [0.0, 13.12, 46.36], [2.01, 15.13, 46.33], [2.01, 15.12, 43.43], [0.0, 13.12, 43.43], [0.0, 13.12, 40.53], [2.01, 15.12, 40.56], [2.01, 15.12, 37.72], [0.0, 13.12, 37.57], [2.01, 11.12, 49.17], [0.0, 9.11, 49.32], [0.0, 9.11, 46.36], [2.01, 11.12, 46.33], [2.01, 11.11, 43.43], [0.0, 9.11, 43.43], [0.0, 9.11, 40.55], [2.01, 11.12, 40.55], [2.01, 11.11, 37.75], [0.0, 9.11, 37.62]], "largest_force_eV_per_A": 0.032}, "notes_on_the_results": {"warnings": ["The Fermi level has reached r²SCAN's own conduction band, whose carriers hold it back, so the barriers are less sure. The edges are read just behind the relaxed atoms.", "ErAs has few states at its Fermi level, which its faces, strain or doping can therefore move, and it's calculated without spin–orbit coupling."]}, "run_times": ["structure search with the learned potential PET-MAD and D3 (130 atoms): 168 s on 16 vCPUs (AMD EPYC).", "r²SCAN+rVV10 potentials and edges of a bulk crystal in our DFT code (10 atoms): 6 s on 16 vCPUs (AMD EPYC).", "HSE06 band edges of a bulk crystal in our DFT code (10 atoms): 19 s on 16 vCPUs (AMD EPYC).", "r²SCAN+rVV10 relaxation of a slab in our DFT code, 3 runs (50 to 130 atoms): 79 to 1,053 s each on 16 vCPUs (AMD EPYC, Intel Xeon).", "r²SCAN+rVV10 single point of a slab in our DFT code, 2 runs (80 to 130 atoms): 150 to 833 s each on 60 vCPUs (AMD EPYC).", "r²SCAN+rVV10 single point of a slab in our DFT code (50 atoms): 77 s on 16 vCPUs (AMD EPYC)."]}